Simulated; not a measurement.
{"property": "binding of a point defect to a dislocation", "host": "Au", "host_structure": "fcc", "dislocation": "1/2⟨110⟩ 60° dislocation", "burgers_vector": "1/2⟨110⟩, 2.89 Å long", "line": "⟨110⟩", "glide_plane": "{111}", "defect": "Hf in place of Au", "series": ["Substitutes for Au, and its vacancy, at the 1/2⟨110⟩ 60° dislocation in Au, by defect", "Hf in place of Au at the dislocations of Au, by dislocation", "Substitutional Hf at the 1/2⟨110⟩ 60° dislocation in fcc elements, by host"], "definition": "The defect's energy in the perfect crystal less that at its best place found at the core, each over the same cell without it, so that a positive value means attraction. The defect is defined by the atoms added and removed, and may take any shape.", "cell": "A periodic cell of 630 atoms, 8.7 Å long along the line, has two straight dislocations of opposite sign. Each lies 22 Å from the nearest other, and the cell was strained to cancel its mean normal stresses across the line, which leaves shear stresses of up to 0.6 GPa. Like dislocations repeat every 44 Å on a glide plane, which makes a split or spread core narrower than a lone one. One dislocation takes the defect.", "method": "Plane-wave PAW DFT in our DFT code, at 0 K, with no vibrations or spin–orbit coupling. Every run has a cutoff of 330 eV (the middle of its fade, and below the program's default for many elements), with our DFT code's larger frozen core for Au, and Gaussian smearing of 0.25 eV. PBEsol relaxed the structures, at its own lattice. The values in r²SCAN and RPBE are single points on those, scaled to each one's own volume. Each supercell's energy follows our DFT code's search for lower electronic states, magnetic ones included. The reference is a perfect supercell of 243 atoms with the same length along the line. Forces are under 0.02 eV/Å, with the atoms over 12 Å across the line from the defect held, on a 1×1×2 k-mesh that is shifted by a quarter step. Half-shifted meshes of 2×2×7 and 3×3×7 in the two cells, run from the same moments with no new search, change PBEsol's binding by -0.08 eV, which is added to each method's value. They also decide between places within 0.08 eV.", "search": "At the core the learned potential PET-MAD made 41 relaxations, from unlike sites and from random leaps. DFT relaxed 6 structures: the lowest of those and some sites picked for their strain or bonding. The perfect crystal was searched likewise, with 1 in DFT.", "known_errors": "This kind of calculation narrowly missed its check against measurements. r²SCAN gave 9 of 13 bindings within a factor of 1.5 (median error 18%), while H in Al, N in Fe, O in Ta and Ag in Al were 36 to 70% too weak. Differences between like cases had 13 of 16 signs right, but a median error of 53%, where 50% was allowed. That covers only the hosts Al, Fe, Ni, Cu, Ag, Ta and W. In a test with embedded-atom potentials, this cell bound a vacancy 15% more strongly in Al and 26% more strongly in Cu than a cell over twice as wide. In 5 DFT repeats, a line at least half as long again changed the binding by 0.015 eV (3%) on average. In 11 random cases, a search twice as wide and from another seed changed none by over 0.03 eV (3%). On nine bindings in Al, Cu, Mo and W, eight of them in smaller cells, r²SCAN in VASP differed by 0.012 eV (2%) on average, and by at most 0.035 eV (9%). On 27 in Al, Nb and Ta it differed by 0.029 eV (4%) on average, and most for Fe, whose moments differed too: by 0.12 eV (14%) in Ta, and by 0.23 eV in Nb, where our DFT code found no binding. In 58 tests of r²SCAN, PBEsol and RPBE on small cells, these settings gave forces within 0.5% of those at 600 eV with the default cores.", "doubts": ["Some of these results are doubtful; see the notes after them."], "binding_energy_eV": {"PBEsol": 0.02, "r²SCAN": -0.03, "RPBE": -0.05}, "agreement": "At least one is within 0.03 eV of zero, so the sign is unsure. They span 0.07 eV, or 210% of their mean size.", "by_place": {"about": "PBEsol's binding at each unlike place that it relaxed, on the relaxations' mesh, plus the finer meshes' change of the best place's binding. So the other rows can be 0.1 eV off.", "columns": ["x from the core's middle (Å)", "y", "the clean site's volume (% over the crystal's)", "nearest atoms", "binding (eV)"], "rows": [[2.0, 2.2, 3.0, "12 Au at 2.82–2.97 Å", 0.02], [-0.6, 2.1, 3.7, "12 Au at 2.81–2.98 Å", 0.0], [-3.2, 2.1, 4.7, "13 Au at 2.80–3.49 Å", -0.02], [-15.5, 0.1, -0.1, "12 Au at 2.84–2.92 Å", -0.03, "between the dislocations"], [-5.8, -0.3, -1.2, "12 Au at 2.77–3.36 Å", -0.15], [-3.5, -0.3, -1.3, "12 Au at 2.78–3.39 Å", -0.16]]}, "structures_in_PBEsol": {"about": "Of the main states. Atoms are given in Å from the guest, with z along the line, and at the core y normal to {111}. The crystal's nearest neighbours are 2.89 Å apart. A Löwdin charge depends on its basis, and suits only a comparison of the two places.", "clean_core": {"atoms_unlike_the_crystal's_by_common_neighbour_analysis_in_2.89_ang_of_line": {"hcp": 7, "other": 5}}, "at_the_core": {"ang_from_the_core's_middle": 3.0, "side": "away from the extra half-plane (stretched)", "clean_site's_Voronoi_volume_percent_over_the_crystal's": 3.0, "nearest_atoms": "12 Au at 2.82–2.97 Å", "ang_off_its_site": 0.04, "host_atoms_that_moved_over_0.3_bonds": 0, "Lowdin_charge_e": -0.13, "moment_added_to_the_cell_muB": 0.0, "atoms": ["Hf 0.00 0.00 0.00", "Au -0.73 -2.37 1.35", "Au -0.94 2.30 -1.37", "Au 1.64 2.34 0.16", "Au -0.01 0.02 2.86", "Au 0.01 0.03 -2.88", "Au 1.68 -2.33 -0.18", "Au -0.94 2.29 1.50", "Au -0.72 -2.36 -1.53", "Au 2.59 0.07 -1.36", "Au -2.60 -0.02 1.41", "Au -2.58 -0.01 -1.46", "Au 2.56 0.05 1.51", "Au -3.12 -2.44 -0.06", "Au 1.68 -2.36 2.72", "Au 1.67 2.35 -2.74", "Au 1.66 2.34 3.06", "Au 1.69 -2.35 -3.07", "Au -3.58 2.27 0.04"]}, "in_the_perfect_crystal": {"nearest_atoms": "12 Au at 2.87–2.88 Å", "ang_off_its_site": 0.0, "host_atoms_that_moved_over_0.3_bonds": 0, "Lowdin_charge_e": -0.19, "moment_added_to_the_cell_muB": 0.0, "atoms": ["Hf 0.00 0.00 0.00", "Au 0.01 0.00 2.87", "Au -0.01 0.00 -2.87", "Au 2.48 0.00 -1.43", "Au -2.48 0.00 1.44", "Au 0.82 -2.35 -1.44", "Au 1.66 2.34 0.01", "Au -1.66 -2.34 0.00", "Au -0.82 2.35 1.44", "Au -2.49 0.01 -1.44", "Au 2.49 -0.01 1.44", "Au -0.82 2.35 -1.44", "Au 0.82 -2.35 1.44", "Au 1.68 2.37 -2.90", "Au -1.68 -2.37 -2.90", "Au 3.35 -2.37 0.00", "Au 1.68 2.37 2.90", "Au -1.68 -2.37 2.90", "Au -3.35 2.37 0.00"]}}, "notes_on_the_results": {"doubts": ["The defect is hardly bound or is repelled, so the value is only that of the best place tried, 3 Å from the core's middle, and would tend to zero farther out.", "The other methods borrow the main one's correction for the k-mesh. For this guest their difference from it changes between perfect supercells, so their bindings may be a tenth or more off."]}, "run_times": ["PBEsol relaxation of the host alone in the dipole's cell, with a search for lower electronic states, in our DFT code (630 atoms): 240 s on one H200.", "a search of a defect's sites and shapes, with the learned potential PET-MAD, 2 runs (243 to 630 atoms): 112 to 194 s each on 16 vCPUs (AMD EPYC, Intel Xeon).", "PBEsol relaxation of the defect in the dipole's cell, with a search for lower electronic states, in our DFT code, 6 runs (630 atoms): 163 to 184 s each on one H100.", "PBEsol single point of the host alone in the dipole's cell, on a finer mesh, in our DFT code (630 atoms): 78 s on one H200.", "PBEsol single point of the defect in the dipole's cell, on a finer mesh, in our DFT code, 3 runs (630 atoms): 123 to 138 s each on one H100.", "r²SCAN single point of the defect in the dipole's cell, with a search for lower electronic states, in our DFT code (630 atoms): 244 s on one H100.", "r²SCAN single point of the host alone in the dipole's cell, with a search for lower electronic states, in our DFT code (630 atoms): 214 s on one H100.", "RPBE single point of the defect in the dipole's cell, with a search for lower electronic states, in our DFT code (630 atoms): 157 s on one H100.", "RPBE single point of the host alone in the dipole's cell, with a search for lower electronic states, in our DFT code (630 atoms): 135 s on one H100.", "PBEsol relaxation of the host alone in the perfect supercell, with a search for lower electronic states, in our DFT code (243 atoms): 644 s on 16 vCPUs (AMD EPYC).", "PBEsol relaxation of the defect in the perfect supercell, with a search for lower electronic states, in our DFT code (243 atoms): 28 s on one H100.", "PBEsol single point of the host alone in the perfect supercell, on a finer mesh, in our DFT code (243 atoms): 26 s on one H100.", "PBEsol single point of the defect in the perfect supercell, on a finer mesh, in our DFT code (243 atoms): 31 s on one H100.", "r²SCAN single point of the defect in the perfect supercell, with a search for lower electronic states, in our DFT code (243 atoms): 35 s on one H100.", "r²SCAN single point of the host alone in the perfect supercell, with a search for lower electronic states, in our DFT code (243 atoms): 846 s on 16 vCPUs (AMD EPYC).", "RPBE single point of the defect in the perfect supercell, with a search for lower electronic states, in our DFT code (243 atoms): 23 s on one H100.", "RPBE single point of the host alone in the perfect supercell, with a search for lower electronic states, in our DFT code (243 atoms): 603 s on 16 vCPUs (AMD EPYC)."]}